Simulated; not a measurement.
{"formula": "FrCuS3", "space_group": "C2/c", "property": "effective masses", "method": {"name": "r²SCAN+rVV10 without spin–orbit coupling or phonons, as the bare bands' conductivity masses, averaged over each edge's carriers at 300 K", "program": "The DFT code and BoltzTraP2 26.3.1"}, "notes": ["A carrier's mass is the harmonic mean over directions.", "The distance to the next band is the least at one k-point, among the states within 0.1 eV of the edge.", "Coordinates of k are in the reciprocal axes of the conventional cell.", "The remaining notes are on the crystal's structure and ground state.", "Nearly all the compounds of Fr from which the hull is built are copies of like elements' compounds, so a missing competing phase is likelier than usual.", "r²SCAN+rVV10 puts Cu's and Ag's filled d levels too high, so such a compound's gap is typically 0.6 to 1.1 eV too narrow, and can close."], "caution": "Some of these results are doubtful; see the notes after them.", "values": {"electron_mass_mₑ": 0.91, "electron_masses_by_direction_mₑ": {"at 11° from [10−1]": 0.6, "along b": 0.74, "at 17° from [101]": 3.7}, "electron_density_of_states_mass_mₑ": 2.5, "effective_density_of_conduction_states_at_300_K_per_cm3": 1e+20, "conduction_bottom_at": "zone-boundary point k = (0.5, 0.5, 0)", "distance_to_the_next_conduction_band_eV": 0.18, "hole_mass_mₑ": 1.2, "hole_masses_by_direction_mₑ": {"at 6° from c": 0.76, "at 6° from the normal to the bc plane": 1.1, "along b": 5.2}, "hole_density_of_states_mass_mₑ": 2.4, "effective_density_of_valence_states_at_300_K_per_cm3": 9.4e+19, "valence_top_at": "near k = (0.19, 0, 0.13)", "distance_to_the_next_valence_band_eV": 0.39}, "structure": {"cell": {"a": 6.073, "b": 13.514, "c": 6.64, "beta": 112.67}, "sites": [["Fr", "4e", 0, 0.0935, 0.25], ["Cu", "4e", 0, 0.7544, 0.25], ["S", "4e", 0, 0.4223, 0.25], ["S", "8f", 0.1526, 0.3378, 0.0721]], "relaxed_in": "r²SCAN+rVV10", "starting_structure": "a guess, made by putting other elements into another crystal's structure, with its cell estimated from like compounds, by learned potentials and a fit to DFT's volumes"}, "ground_state": {"method": "r²SCAN+rVV10", "program": "dft", "energy_above_hull_meV_per_atom": 43, "magnetic_order": "none"}, "notes_on_the_results": {"notes": ["The gap of these bands, 1.14 eV, is well under HSE06's with spin–orbit coupling, 1.93, so their edges may be other states than the real ones, or have other shapes."], "on_the_method": {"known_error": "These bands' gap is far from HSE06's, which our tests don't cover, and a light band's mass can then be off by a factor of two or more."}}, "run_times": {"this_property": ["r²SCAN+rVV10 single point with band energies, 5 runs (10 atoms, 40 k-points): from 20 s (bands at 77 k-points) to 30 s (bands at 281 k-points) on 16 vCPUs (Intel Xeon), summing to 2.1 min.", "r²SCAN+rVV10 single point with band energies (10 atoms, 40 k-points, bands at 1 k-point): 74 s on 4 vCPUs (Intel Xeon).", "BoltzTraP2, band interpolation and Boltzmann transport (10 atoms, 5 bands, 583 irreducible k-points): 6 s on 4 vCPUs (Intel Xeon).", "Together these used 39 vCPU-minutes."]}}